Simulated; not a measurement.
{"property": "segregation of a dopant, solute or vacancy to a planar fault", "host": "Ru", "host_structure": "hcp", "fault": "top of the slip by 1/3[1 -1 0 0] on (0 0 0 1)", "guest": "Os on a site of Ru", "series": ["Guests on sites of Ru at the top of the slip by 1/3[1 -1 0 0] on (0 0 0 1) in hcp Ru"], "definition": "A segregation energy is that of the cell with the guest at a site, less that with it at the reference, 9.7 Å from the fault's middle. A negative one means that the fault binds the guest. The crystal has slipped by 0.56 of the vector, where its energy is highest, so a negative one lowers the barrier to slip.", "method": "r²SCAN, with plane waves and PAW, in a fixed periodic cell of 120 sites, in which the faults lie 21 Å apart and the guest 9.4 Å from its images. The learned potential PET-MAD, which knows no charge, relaxed 15 starts, with the guest or its neighbours pushed off each site. r²SCAN relaxed every atom, from each ideal site, keeping each start's symmetry, with each atomic plane's centre held sideways. The plane waves faded out smoothly about a cutoff of 540 eV, with Gaussian smearing of 0.2 eV, and energies are taken to zero width. It was relaxed on 4×4×1 k-points, and its energy is on 7×7×2. The DFT code's search for lower electronic states ran on each final structure, on the coarser mesh, and included magnetic ones. PBEsol and RPBE repeated the main sites as single points on r²SCAN's structures, at 360 and 360 eV. The structures were scaled by 0.996 for PBEsol and 1.011 for RPBE, which brings the pure host to that functional's own volume. There is no spin–orbit coupling, and no vibration or temperature. Neighbours are listed out to 3.22 Å, or to 1.22 times the nearest one's distance if that is more.", "known_errors": "These segregation energies haven't been checked against measurements. Wider or longer cells, or denser k-meshes, moved the energies of ten substitutional solutes in nonmagnetic elemental metals by 0.005 eV (5%) on average, and at most by 0.02. Larger cells weren't tried in compounds. A search with three times the starts and no symmetry changed one of 13 cases drawn at random, none of them an interstitial, by over 0.01 eV. That was Ni in TiN, by 0.06, which can leave its site in several directions. A metal's expansion is an estimate, corrected by the finer mesh's stress and a guessed stiffness, and can differ by 0.05 Å from its relaxed structure's.", "segregation_energy_on_the_site_nearest_the_fault's_middle_eV": {"r2SCAN": 0.066, "PBEsol": 0.06, "RPBE": 0.066}, "agreement": "The methods agree on the sign. They span 0.006, or 9% of their mean size.", "lowest_site_near_the_fault": {"height_ang": -3.25, "segregation_energy_eV": {"r2SCAN": -0.013, "PBEsol": -0.013, "RPBE": -0.014}}, "sites": [{"height_ang": -1.15, "segregation_energy_eV": {"r2SCAN": 0.066, "PBEsol": 0.06, "RPBE": 0.066}, "r2SCAN": {"without_the_guest": {"neighbours_ang": "3 Ru at 2.618, 2 Ru at 2.673, 6 Ru at 2.704, 1 Ru at 3.219", "bader_charge_e": -0.02}, "neighbours_ang": "3 Ru at 2.622, 2 Ru at 2.670, 2 Ru at 2.695, 4 Ru at 2.702", "move_off_the_site_ang": 0.0, "bader_charge_e": -0.14, "segregation_on_the_coarser_mesh_eV": 0.066}}, {"height_ang": -3.25, "segregation_energy_eV": {"r2SCAN": -0.013, "PBEsol": -0.013, "RPBE": -0.014}, "r2SCAN": {"without_the_guest": {"neighbours_ang": "3 Ru at 2.618, 3 Ru at 2.633, 6 Ru at 2.704", "bader_charge_e": 0.02}, "neighbours_ang": "3 Ru at 2.620, 3 Ru at 2.633, 6 Ru at 2.705", "move_off_the_site_ang": 0.0, "bader_charge_e": -0.09, "segregation_on_the_coarser_mesh_eV": -0.013}}, {"height_ang": -5.37, "segregation_energy_eV": {"r2SCAN": 0.003}, "r2SCAN": {"without_the_guest": {"neighbours_ang": "3 Ru at 2.633, 3 Ru at 2.654, 6 Ru at 2.704", "bader_charge_e": 0.0}, "neighbours_ang": "3 Ru at 2.633, 3 Ru at 2.653, 6 Ru at 2.704", "move_off_the_site_ang": 0.0, "bader_charge_e": -0.12, "segregation_on_the_coarser_mesh_eV": 0.001}}, {"height_ang": -7.52, "segregation_energy_eV": {"r2SCAN": 0.014}, "r2SCAN": {"without_the_guest": {"neighbours_ang": "3 Ru at 2.643, 3 Ru at 2.654, 6 Ru at 2.704", "bader_charge_e": -0.01}, "neighbours_ang": "3 Ru at 2.643, 3 Ru at 2.653, 6 Ru at 2.704", "move_off_the_site_ang": 0.0, "bader_charge_e": -0.13, "segregation_on_the_coarser_mesh_eV": 0.018}}, {"height_ang": 9.65, "role": "the reference", "stands_at_eV": 0.0, "r2SCAN": {"without_the_guest": {"neighbours_ang": "3 Ru at 2.636, 3 Ru at 2.643, 6 Ru at 2.704", "bader_charge_e": 0.0}, "neighbours_ang": "3 Ru at 2.636, 3 Ru at 2.643, 6 Ru at 2.704", "move_off_the_site_ang": 0.0, "bader_charge_e": -0.11}}], "change_in_the_fault's_energy_for_each_percent_of_those_sites_mJ_per_m2": {"about": "It's an estimate for dilute guests spread at random, with no segregation. One part sums the energies on the 6 atomic planes of Ru nearest the fault, and is uncertain by about 2.1, from the reference alone. The other is from the fault's own stress, as each per cent changes the lattice by +0.013%, taken as alike along all axes.", "r2SCAN": 3.0, "its_parts": {"from_the_sites": 2.8, "from_the_lattice": 0.1}}, "relaxation_volume_at_the_reference_from_the_cell's_pressure_r2SCAN_ang3": 0.5, "clean_fault_r2SCAN": {"energy_mJ_per_m2": 1026, "expansion_along_the_normal_ang": 0.11, "volume_for_each_site_ang3": 13.57}, "perfect_crystal_r2SCAN": {"space_group": "P6_3/mmc (194)", "unstrained_cell_to_which_the_indices_refer": {"a_ang": 2.704, "b_ang": 2.704, "c_ang": 4.263, "alpha": 90.0, "beta": 90.0, "gamma": 120.0}, "bulk_modulus_at_fixed_shape_and_sites_GPa": 338}, "structures_r2SCAN": {"about": "The atoms are those nearest the guest, in Å from it, with z along the fault's normal.", "cell_ang": [[8.113, -4.684, 0.0], [0.0, 9.368, 0.0], [0.0, 0.874, 21.427]], "at_a_height_of_-1.15_ang": ["Os 0.000 0.000 0.000", "Ru 0.000 1.560 -2.105", "Ru -1.352 -0.784 -2.105", "Ru 1.352 -0.784 -2.105", "Ru -1.351 0.090 2.301", "Ru 1.351 0.090 2.301", "Ru 1.353 2.331 0.001", "Ru -1.353 2.331 0.001", "Ru -1.346 -2.340 0.001", "Ru 1.346 -2.340 0.001", "Ru 2.704 0.000 -0.002", "Ru -2.704 0.000 -0.002", "Ru 0.000 -2.253 2.311", "Ru 0.000 2.440 2.310", "Ru 2.707 1.561 -2.107", "Ru -2.707 1.561 -2.107", "Ru 0.000 -3.128 -2.104", "Ru -2.706 -2.253 2.305", "Ru 2.706 -2.253 2.305", "Ru 0.000 -0.002 -4.224", "Ru 2.706 2.437 2.306", "Ru -2.706 2.437 2.306", "Ru 0.000 0.872 4.409", "Ru -1.352 3.900 -2.102", "Ru -2.703 -3.124 -2.102", "Ru 2.703 -3.124 -2.102", "Ru 4.053 0.092 2.305", "Ru -4.053 0.092 2.305", "Ru 0.000 4.681 0.003", "Ru 4.055 2.341 0.001"], "at_the_reference": ["Os 0.000 0.000 0.000", "Ru 1.354 0.781 2.122", "Ru 0.000 -1.563 2.122", "Ru -1.354 0.781 2.122", "Ru 1.353 0.782 -2.131", "Ru 0.000 -1.563 -2.131", "Ru -1.353 0.782 -2.131", "Ru 1.350 2.344 0.000", "Ru 2.704 -0.003 0.000", "Ru -2.704 -0.003 0.000", "Ru -1.350 2.344 0.000", "Ru -1.355 -2.341 0.000", "Ru 1.355 -2.341 0.000", "Ru -2.707 -1.563 2.126", "Ru 2.707 -1.563 2.126", "Ru 0.000 3.126 2.126", "Ru -2.707 -1.563 -2.135", "Ru 2.707 -1.563 -2.135", "Ru 0.000 3.126 -2.135", "Ru 0.000 0.000 4.257", "Ru 0.000 0.000 -4.278", "Ru 2.704 3.122 2.123", "Ru 4.056 0.780 2.124", "Ru 1.352 -3.902 2.124", "Ru -4.056 0.780 2.124", "Ru -2.704 3.122 2.123", "Ru 4.056 0.780 -2.133", "Ru -1.352 -3.903 -2.133", "Ru 1.352 -3.903 -2.133", "Ru -4.056 0.780 -2.133"]}, "run_times": ["r²SCAN relaxation of the perfect crystal, in the DFT code (2 atoms): 19 s on 8 vCPUs (AMD EPYC).", "r²SCAN single points of the perfect crystal, in the DFT code (10 atoms): 38 s on 8 vCPUs (AMD EPYC).", "r²SCAN relaxations and single points along a slip, in the DFT code, 2 runs (10 atoms): 110 to 1,107 s each on 16 vCPUs (AMD EPYC).", "a search of a guest's sites and forms on the learned potential PET-MAD (120 atoms): 59 s on 16 vCPUs (AMD EPYC).", "r²SCAN runs of the wide cell without a guest, in the DFT code, 2 runs (120 atoms): 128 to 1,197 s each on 16 vCPUs (AMD EPYC).", "r²SCAN relaxation and single point of a guest at one site, in the DFT code, 5 runs (120 atoms): 2,130 to 2,527 s each on 16 vCPUs (AMD EPYC).", "PBEsol search for the perfect crystal's volume, in the DFT code (2 atoms): 7 s on 8 vCPUs (AMD EPYC).", "PBEsol single points on r²SCAN's structures, in the DFT code, 3 runs (120 atoms): 776 to 981 s each on 16 vCPUs (AMD EPYC).", "RPBE search for the perfect crystal's volume, in the DFT code (2 atoms): 9 s on 8 vCPUs (AMD EPYC).", "RPBE single points on r²SCAN's structures, in the DFT code, 3 runs (120 atoms): 800 to 1,034 s each on 16 vCPUs (AMD EPYC)."]}